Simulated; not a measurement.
{"material": "R-3m KLuS₂(10-14) on I4/mmm Rb₂HgO₂(001)", "family": "junctions of semiconductors and insulators", "design": {"substrate": "Rb2HgO2", "film": "KLuS2", "fit": 1}, "method": "One abrupt interface between two stoichiometric slabs in vacuum, at 0 K, with the film strained to the substrate. Indices are on the axes of each space group's standard setting. Each crystal was relaxed beforehand in r²SCAN+rVV10 in VASP. The learned potential PET-MAD ranked its faces and endings, and with D3 chose the arrangement, and but for magnetic metals and some other magnets set the film's thinning and inner displacements and each slab's far face, which DFT holds as they are. r²SCAN+rVV10 in our DFT code (PAW, 480 eV, dipole correction) relaxed up to 6 Å on each side of the interface, and the same atoms of each slab alone, for up to three pairs of endings. The values are those of the pair with the highest work of separation less the cost of its two cuts, which is the potential's less what the bare slabs gain in DFT. Band edges are those of the unstrained bulk crystals in HSE06, plus any spin–orbit shift from r²SCAN in VASP, lined up by the atoms' potentials in each slab's middle, and followed to the interface along any field there.", "check_against_measurements": {"summary": "The valence offsets were compared with published measurements on 103 pairs, whatever face was measured, and the conduction offsets on 40, many of them derived from measured gaps. They were 0.91 and 0.93 eV off (root mean square). Half of the valence offsets were within 0.38 eV, but 19 missed by over 1 eV, and the worst by 3.9 eV. Sorted afterwards, those with a face that is said to be made neutral by a partly filled plane, or with a warning of a field, did no better than predicting no change, and those with a gap of over 6 eV were about 1.2 eV off. The work and the dipole are unchecked. About a fifth of the library was added after this comparison: most of its magnets, ordered alloys and semimetals, every crystal of over 24 atoms, and those with Pr, Nd or a noble gas.", "properties": {"valence offset": {"bar": "missed, with a mean error in a change of 0.92 eV, against a bar of 0.35 and 1.76 for predicting no change", "least_change_taken_as_resolved": "0.95 eV"}, "conduction offset": {"bar": "missed, with a mean error in a change of 0.70 eV, against a bar of 0.35 and 1.42 for predicting no change", "least_change_taken_as_resolved": "0.95 eV"}}}, "known_limit": "Where our DFT code holds a lanthanide's 4f shell in the core, it uses pslibrary's PAW files with an added f projector. That projector was set by agreement with VASP, so a repeat in VASP isn't wholly independent. Our DFT code often warns that a k-mesh, which is shifted off Γ, lacks the crystal's symmetry. For 107 bulk crystals with that warning, the HSE06 gaps were within 0.1 eV of VASP's. Its effect on the slabs is untested.", "warnings": ["The 4f electrons of Lu are held in the core, as for a trivalent atom, by pslibrary's PAW files with an added f projector that was set by agreement with VASP.", "Nothing tests how far the two crystals would react in time, or whether this interface could be grown. Other faces, endings or oxygen contents can give very different values."], "substrate": {"formula": "Rb2HgO2", "space_group": "I4/mmm", "lattice_lengths_A": [4.087, 4.087, 14.263], "face": "(001)", "cells_in_the_ending": 1, "outer_planes_before_relaxing": "Rb, O at 0.4 Å, Hg at 2.4 Å", "on_the_relaxed_bare_face": "each element's outermost atom lies at a depth of 0.0 Å for Rb, 0.4 Å for O and 2.4 Å for Hg", "hse06_gap_eV": 3.39, "r2scan_rvv10_gap_without_spin_orbit_coupling_eV": 2.46, "spin_orbit_coupling_included": true, "bare_ionisation_energy_eV": 3.67, "bare_electron_affinity_eV": 0.28}, "film": {"formula": "KLuS2", "space_group": "R-3m", "lattice_lengths_A": [3.928, 3.928, 21.756], "face": "(10-14)", "cells_in_the_ending": 1, "outer_planes_before_relaxing": "KLuS, S at 0.4 Å, KLuS at 3.0 Å", "on_the_relaxed_bare_face": "each element's outermost atom lies at a depth of 0.0 Å for K, 0.0 Å for S and 0.5 Å for Lu", "note": "The lattice lengths are the unstrained crystal's, and the bare levels the strained film's.", "hse06_gap_eV": 3.28, "r2scan_rvv10_gap_without_spin_orbit_coupling_eV": 2.74, "spin_orbit_coupling_included": true, "bare_ionisation_energy_eV": 5.3, "bare_electron_affinity_eV": 2.02}, "fit": "1 cell of KLuS₂(10-14) on 2 of Rb₂HgO₂(001), with [1-210] along [010], in 33.4 Å² and 58 atoms; the film is strained by +4.0% and −4.4% in the plane and +0.5% along its normal", "values": {"valence_offset_eV": 2.45, "conduction_offset_eV": 2.33, "work_of_separation_J_per_m2": 0.51, "shortest_distance_across_A": 2.31, "interface_dipole_eV": 4.08, "alignment": "staggered (type II), with the lower conduction edge in Rb₂HgO₂ and the higher valence edge in KLuS₂"}, "standard_errors": {}, "definitions": {"valence_offset_eV": "The film's valence edge less the substrate's.", "conduction_offset_eV": "The film's conduction edge less the substrate's.", "work_of_separation_J_per_m2": "The energy to part the interface into two relaxed slabs, with the film still strained.", "shortest_distance_across_A": "The shortest distance between an atom of the substrate and one of the film.", "interface_dipole_eV": "How far joining raises the film's levels against the substrate's, from where a common vacuum level puts them."}, "search": ["the learned potential PET-MAD, with D3's dispersion, relaxed 32 placings, and has a work of separation of 0.70 J/m² for this one", "Rb₂HgO₂ ends, before relaxing and in one cell of its face, in Rb, O at 0.4 Å, Hg at 2.4 Å", "KLuS₂ ends, before relaxing and in one cell of its face, in KLuS, S at 0.4 Å, KLuS at 3.0 Å"], "other_endings": [], "bonding": "shortest distance across 2.31 Å (Lu–O, the film's atom first); contacts within 1.17 times their covalent radii and 0.7 Å of both atoms' shortest: Lu–O 3.0 per nm² at 2.31 Å, S–Rb 6.0 per nm² at 2.91–2.96 Å, K–O 3.0 per nm² at 3.10 Å", "structure": {"cell_A": [[4.087, 0.0, 0.0], [0.0, 8.174, 0.0], [0.0, 0.0, 53.76]], "symbols": "Rb O Hg O Rb Rb O Hg O Rb Rb O Hg O Rb Rb O Hg O Rb Rb O Hg O Rb Rb O Hg O Rb S K Lu S S K Lu S S K Lu S S K Lu S S K Lu S S K Lu S S K Lu S", "substrate_atoms": 30, "positions_from_the_learned_potential_A": [[2.05, 2.05, 7.32], [0.01, 0.01, 7.82], [0.0, 0.01, 9.79], [4.09, 4.09, 11.76], [2.04, 2.04, 12.16], [0.0, 0.0, 14.52], [2.04, 2.04, 14.92], [2.04, 2.04, 16.9], [2.04, 2.04, 18.89], [0.0, 0.0, 19.29], [2.04, 2.04, 21.65], [0.0, 8.17, 21.92], [0.0, 8.15, 23.88], [0.0, 4.16, 26.47], [2.05, 1.92, 25.93], [2.05, 6.14, 7.32], [0.01, 4.1, 7.82], [0.0, 4.09, 9.79], [4.09, 8.17, 11.76], [2.04, 6.13, 12.16], [0.0, 4.09, 14.52], [2.04, 6.13, 14.92], [2.04, 6.13, 16.9], [2.04, 6.13, 18.89], [0.0, 4.09, 19.29], [2.04, 6.13, 21.65], [0.01, 4.1, 22.5], [0.01, 4.15, 24.45], [0.0, 0.01, 25.84], [2.05, 6.3, 26.12], [2.05, 7.93, 46.44], [0.01, 2.14, 46.44], [0.0, 6.31, 46.0], [2.05, 4.47, 46.01], [0.0, 6.24, 43.44], [2.05, 0.39, 43.35], [2.05, 4.42, 43.33], [0.0, 2.67, 43.13], [2.05, 4.53, 40.65], [0.0, 6.82, 40.43], [0.0, 2.74, 40.43], [2.05, 0.94, 40.21], [0.0, 2.81, 37.75], [2.05, 5.1, 37.53], [2.05, 1.01, 37.53], [0.0, 7.39, 37.31], [2.05, 1.08, 34.85], [0.0, 3.37, 34.63], [0.0, 7.46, 34.63], [2.05, 5.67, 34.41], [0.0, 7.57, 31.98], [2.05, 1.72, 31.78], [2.05, 5.75, 31.71], [0.0, 4.03, 31.51], [2.05, 5.85, 29.07], [0.01, 8.17, 28.77], [0.0, 4.02, 28.67], [2.05, 2.32, 28.85]], "relaxed_positions_A": [[2.05, 2.05, 7.32], [0.01, 0.01, 7.82], [0.0, 0.01, 9.79], [4.09, 4.09, 11.76], [2.04, 2.04, 12.16], [0.0, 0.0, 14.52], [2.04, 2.04, 14.92], [2.04, 2.04, 16.9], [2.04, 2.04, 18.89], [0.0, 0.0, 19.29], [2.04, 2.04, 21.65], [0.0, 8.17, 21.86], [0.0, 8.15, 23.83], [0.0, 4.15, 26.4], [2.05, 1.95, 25.92], [2.05, 6.14, 7.32], [0.01, 4.1, 7.82], [0.0, 4.09, 9.79], [4.09, 8.17, 11.76], [2.04, 6.13, 12.16], [0.0, 4.09, 14.52], [2.04, 6.13, 14.92], [2.04, 6.13, 16.9], [2.04, 6.13, 18.89], [0.0, 4.09, 19.29], [2.04, 6.13, 21.65], [0.0, 4.11, 22.41], [0.0, 4.16, 24.39], [0.0, 0.0, 25.77], [2.05, 6.29, 26.12], [2.05, 7.91, 46.43], [0.01, 2.11, 46.43], [0.0, 6.29, 45.99], [2.05, 4.45, 46.0], [0.0, 6.21, 43.43], [2.05, 0.36, 43.34], [2.05, 4.39, 43.32], [0.0, 2.64, 43.12], [2.05, 4.5, 40.64], [0.0, 6.79, 40.42], [0.0, 2.71, 40.42], [2.05, 0.91, 40.2], [0.0, 2.78, 37.74], [2.05, 5.07, 37.52], [2.05, 0.99, 37.52], [0.0, 7.36, 37.3], [2.05, 1.06, 34.84], [0.0, 3.35, 34.62], [0.0, 7.44, 34.62], [2.05, 5.64, 34.4], [0.0, 7.53, 31.96], [2.05, 1.71, 31.8], [2.05, 5.75, 31.73], [0.0, 4.02, 31.44], [2.05, 5.83, 29.05], [0.0, 8.17, 28.87], [0.0, 4.02, 28.7], [2.05, 2.31, 28.81]], "largest_force_eV_per_A": 0.018}, "notes_on_the_results": {"warnings": ["In the slab of KLuS₂, the elements' potentials have shifted from the bulk's by amounts that differ by 0.42 eV, and their mean places its edges."]}, "run_times": ["structure search with the learned potential PET-MAD and D3 (58 atoms): 138 s on 16 vCPUs (AMD EPYC).", "r²SCAN+rVV10 potentials and edges of a bulk crystal in our DFT code (5 atoms): 5 s on 16 vCPUs (AMD EPYC).", "HSE06 band edges of a bulk crystal in our DFT code (5 atoms): 8 s on 16 vCPUs (AMD EPYC).", "r²SCAN+rVV10 potentials and edges of a bulk crystal in our DFT code (4 atoms): 3 s on 16 vCPUs (AMD EPYC).", "HSE06 band edges of a bulk crystal in our DFT code (4 atoms): 24 s on 16 vCPUs (AMD EPYC).", "r²SCAN+rVV10 relaxation of a slab in our DFT code, 2 runs (28 to 58 atoms): 67 to 392 s each on 16 vCPUs (Intel Xeon).", "r²SCAN+rVV10 single point of a slab in our DFT code, 2 runs (28 to 58 atoms): 41 to 326 s each on 16 vCPUs (Intel Xeon).", "r²SCAN+rVV10 relaxation of a slab in our DFT code (30 atoms): 50 s on 16 vCPUs (Intel Xeon).", "r²SCAN+rVV10 single point of a slab in our DFT code (30 atoms): 49 s on 16 vCPUs (Intel Xeon)."]}